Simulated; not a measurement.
{"property": "nucleation of a metal on a surface: a small cluster, flat against heaped", "metal": "Ni", "atoms": 6, "substrate": "a free monolayer of MoS₂, with one top S in 16 missing", "series": ["Ni clusters on a free monolayer of MoS₂, with one top S in 16 missing, by the number of atoms", "Clusters of 6 atoms on a free monolayer of MoS₂, with one top S in 16 missing, by the metal", "Clusters of 6 Ni atoms, by the substrate"], "slab": "The sheet has the bulk crystal's lattice, and one atom is held so that it can't drift. Its cell has 47 atoms.", "method": "Plane-wave PAW DFT, with a dipole correction, a 2×2 k-mesh and 0.03 eV of Gaussian smearing, from which the energies are extrapolated to none. r²SCAN+rVV10 (cutoff 510 eV) chose the structures. PBEsol (420 eV) and rev-vdW-DF2 (420 eV) relaxed those again wherever they give a value, with no wider search. All are on r²SCAN+rVV10's lattice. HSE06+D3(BJ) (420 eV) gives single points on r²SCAN+rVV10's structures. In the DFT code each final energy had a search for lower electronic states with collinear spins, which doesn't try every magnetic order. There is no spin–orbit, zero-point or thermal term, and no vibrations were calculated. The free atom is in each method's lowest state, which needn't be the real atom's.", "search": "The learned potentials PET-MAD-S v1.6.0 and PET-OMat-S v1.0.0 (with D3) and a third one relaxed 490 random, grown and altered starts, and any that split or came within 4.3 Å of its periodic image was dropped. r²SCAN+rVV10 at 450 eV on a 1×1 k-mesh shifted off Γ began to relax 23 of their low structures, and went on with 6, of which 3 had the full settings. A potential also chose some of the relaxations' steps, but every structure here ends on DFT's own forces (at most 0.06 eV/Å, or 0.08 in the other relaxed methods).", "definitions": "A cluster is heaped if an atom sits on top of others, or stands over 1.2 Å above one and clearly further from the slab, so an upright one counts. Any other is called flat, and can be tilted, puckered or even three-dimensional. Either may be a saddle. One under which a bond of the slab has parted counts apart, as reacted. Reactions, alloying and defects weren't searched for. But for their difference, the energies are of the lower of flat and heaped, and a positive binding is a gain.", "known_errors": "This method missed our own marks against measurements. In r²SCAN+rVV10, dimers' binding on metals had a median error of 47% (0.09 eV; always guessing the measured median gives 34%), too strong in 6 of 14, with the right sign in 10 of 11 changes over 0.1 eV. Lone atoms' binding, nearly all on metals, had a median error of 26% (0.53 eV; always guessing the measured median gives 15%), too strong in 21 of 26, with the right sign in 48 of 62 changes over 0.1 eV. Whether the flat cluster of six is the lower gave the observed wetting in 50 of 59 pairs, and wrongly said 'wets' in 9 and 'does not wet' in 0, while guessing that metals alone are wetted gets 50. No nitride, silica or passivated face was among these. A search of twice the effort from another seed, on 25 random pairs of this sort, ended over 0.1 eV lower for 8 of 129 structures and as much higher for 1 (by at most 1.2 eV, or 11% of that one's binding against free atoms). It found 6 forms that the first hadn't, and missed 3. With a denser mesh (and a metal one layer thicker) or a wider sheet, the binding per atom of 12 clusters of four against free atoms moved by at most 0.09 eV (2%). Heaped less flat moved by at most 0.11 eV (10% of its mean size), but for one case whose new search missed the lowest heap, by 2.0 eV.", "doubts": ["The lone adatom sits in the cell's one vacancy, so a binding against lone adatoms or smaller clusters sets one cluster on one vacancy against parts that each have their own. It's far weaker than the binding of an atom that arrives over the perfect sheet, and a negative value doesn't mean that the atoms repel.", "Some of these results are doubtful; see the notes after them."], "note": "Its flat form's atoms differ in height by 1.0 Å, so that form isn't a level layer.", "energies_eV": {"heaped less flat, for the whole cluster (positive if flat is lower)": {"r²SCAN+rVV10": -0.26, "PBEsol": 0.47, "rev-vdW-DF2": -0.28, "HSE06+D3(BJ)": -0.72}, "binding per atom, against lone adatoms": {"r²SCAN+rVV10": -0.53, "PBEsol": -0.43, "rev-vdW-DF2": -0.59, "HSE06+D3(BJ)": -0.86}, "binding of the last atom, against a lone adatom": {"r²SCAN+rVV10": -0.44, "PBEsol": -0.52, "rev-vdW-DF2": -0.48}, "energy per atom over the bulk metal": {"r²SCAN+rVV10": 1.18, "PBEsol": 1.02, "rev-vdW-DF2": 1.06}, "binding per atom, against free atoms": {"r²SCAN+rVV10": 3.66, "PBEsol": 4.44, "rev-vdW-DF2": 3.81, "HSE06+D3(BJ)": 2.89}, "binding against two clusters, of 4 and 2 atoms": {"r²SCAN+rVV10": -0.16, "PBEsol": -0.38, "rev-vdW-DF2": -0.14, "HSE06+D3(BJ)": -0.59}, "binding against two clusters, of 3 and 3 atoms": {"r²SCAN+rVV10": -0.98, "PBEsol": -1.31, "rev-vdW-DF2": -1.05}}, "agreement_on_the_sign": {"heaped less flat, for the whole cluster (positive if flat is lower)": "the methods disagree", "binding per atom, against lone adatoms": "all 4 methods agree"}, "structures_in_r²SCAN+rVV10": {"surface_cell_ang": [[12.69, 0.0], [-6.35, 10.99]], "flat": {"shape": "planar", "raised_atoms": 0, "distances_between_neighbours_ang": [2.34, 2.34, 2.34, 2.48, 2.48, 2.51, 2.52, 3.0], "each_atom's_nearest_in_the_slab_ang": ["S 2.07, S 2.07", "S 2.17, S 2.18", "S 2.17, S 2.18", "S 2.08, S 2.09, S 2.17", "S 2.17, S 2.17", "S 2.08, S 2.09, S 2.17"], "heights_over_the_clean_slab's_highest_atom_but_H_ang": [1.34, 0.39, 0.38, 1.04, 0.37, 1.04], "largest_move_of_a_slab_atom_but_H_ang": 0.27, "bader_charge_e": 1.13, "atoms'_Hirshfeld_moments_muB": [0.0, 0.3, 0.3, 0.1, 0.3, 0.1], "moment_of_the_cell_muB": 2.0, "highest_filled_and_lowest_empty_level_on_the_mesh_from_the_vacuum_eV": [-4.69, -4.43], "binding_within_the_cluster_lifted_off_and_frozen_eV": 10.46, "binding_of_that_frozen_cluster_to_the_slab_eV": 11.26, "distance_to_its_periodic_image_ang": 7.0, "atoms_from_its_middle_ang": ["Ni 0.00 -0.66 0.58", "Ni -1.17 1.31 -0.37", "Ni 1.17 1.31 -0.38", "Ni -1.50 -2.65 0.28", "Ni 0.00 3.34 -0.39", "Ni 1.50 -2.65 0.28"], "nearest_slab_atoms_ang": ["S 1.68 -0.79 -0.64", "S -1.68 -0.78 -0.64", "S 0.00 -3.65 -0.76", "S -1.61 4.74 -0.73", "S 1.61 4.75 -0.73", "S -3.20 -3.55 -0.72", "S 3.20 -3.56 -0.72", "S 3.20 2.02 -0.73", "S -3.20 2.02 -0.73", "Mo 0.00 0.07 -2.32", "Mo 1.65 2.94 -2.36", "Mo -1.65 2.94 -2.36", "Mo -1.61 -2.61 -2.35", "Mo 1.60 -2.61 -2.35", "Mo 0.00 5.65 -2.31", "Mo 3.19 0.17 -2.31", "Mo -3.19 0.17 -2.31"]}, "heaped": {"shape": "three-dimensional", "raised_atoms": 1, "distances_between_neighbours_ang": [2.28, 2.29, 2.3, 2.3, 2.3, 2.32, 2.33, 2.34, 2.36, 2.4, 2.41, 2.73], "each_atom's_nearest_in_the_slab_ang": ["S 2.18", "Mo 2.40, Mo 2.47, Mo 2.50", "S 2.14, S 2.16", "S 2.15", "S 3.89", "S 2.11, S 2.13"], "heights_over_the_clean_slab's_highest_atom_but_H_ang": [1.62, -0.03, 1.16, 1.56, 2.66, 1.15], "largest_move_of_a_slab_atom_but_H_ang": 0.13, "bader_charge_e": 0.68, "atoms'_Hirshfeld_moments_muB": [0.7, 0.1, 0.3, 0.5, 0.9, 0.0], "moment_of_the_cell_muB": 2.0, "highest_filled_and_lowest_empty_level_on_the_mesh_from_the_vacuum_eV": [-4.63, -4.2], "binding_within_the_cluster_lifted_off_and_frozen_eV": 14.26, "binding_of_that_frozen_cluster_to_the_slab_eV": 7.72, "distance_to_its_periodic_image_ang": 9.3, "atoms_from_its_middle_ang": ["Ni -1.68 -0.35 0.27", "Ni -0.02 0.02 -1.38", "Ni 0.06 -1.94 -0.20", "Ni -0.50 1.62 0.21", "Ni 0.37 -0.25 1.30", "Ni 1.76 0.90 -0.20"], "nearest_slab_atoms_ang": ["S 3.24 -0.08 -1.34", "S 1.64 2.69 -1.34", "S 1.64 -2.80 -1.35", "S -1.48 2.63 -1.42", "S -1.54 -2.83 -1.35", "S -3.04 -0.08 -1.42", "Mo -1.53 0.86 -3.05", "Mo 1.66 0.86 -2.98", "Mo 0.06 -1.90 -2.98", "S 0.09 -0.07 -4.52"]}}, "states_in_HSE06+D3(BJ)": {"flat": {"moment_of_the_cell_muB": 2.0, "highest_filled_and_lowest_empty_level_on_the_mesh_from_the_vacuum_eV": [-4.91, -4.2]}, "heaped": {"moment_of_the_cell_muB": 4.0, "highest_filled_and_lowest_empty_level_on_the_mesh_from_the_vacuum_eV": [-4.27, -3.7]}, "clean slab": {"band_edges_from_the_vacuum_on_a_3x3_mesh_through_Gamma_eV": [-6.25, -4.62]}, "D3's_part_of_heaped_less_flat_which_can_jump_with_coordination_eV": 0.33}, "lone_adatom": {"binding_against_the_free_atom_eV": {"r²SCAN+rVV10": 4.2, "PBEsol": 4.87, "rev-vdW-DF2": 4.41, "HSE06+D3(BJ)": 3.75}, "in_r²SCAN+rVV10": {"each_atom's_nearest_in_the_slab_ang": ["Mo 2.48, Mo 2.48, Mo 2.48"], "heights_over_the_clean_slab's_highest_atom_but_H_ang": [0.05], "largest_move_of_a_slab_atom_but_H_ang": 0.07, "bader_charge_e": 0.01, "atoms'_Hirshfeld_moments_muB": [0.0], "moment_of_the_cell_muB": 0.0, "highest_filled_and_lowest_empty_level_on_the_mesh_from_the_vacuum_eV": [-5.84, -4.51]}}, "free_atom's_unpaired_electrons": {"r²SCAN+rVV10": 2.0, "PBEsol": 2.0, "rev-vdW-DF2": 2.0, "HSE06+D3(BJ)": 2.0}, "bulk_metal_cohesive_energy_eV": {"r²SCAN+rVV10": 4.85, "PBEsol": 5.46, "rev-vdW-DF2": 4.88}, "clean_slab_in_r²SCAN+rVV10": {"band_edges_from_the_vacuum_on_a_3x3_mesh_through_Gamma_eV": [-6.02, -4.85]}, "other_runs": "Those of the lone adatom, the clean slab and the other references are in this pair's record of two atoms, and each smaller cluster's in its own.", "notes_on_the_results": {"doubts": ["With 5 Ni a reacted structure lies lower in r²SCAN+rVV10, so the intact ones that the energies use are only metastable.", "The program questioned the state or energy of the flat cluster in HSE06+D3(BJ) (unconfirmed_state), the heaped cluster in PBEsol (unconfirmed_state), the heaped cluster in HSE06+D3(BJ) (dispersion_reference_change) and the free atom in rev-vdW-DF2 (unfinished_search)."]}, "run_times": ["relaxations with a learned potential, and not DFT, 5 runs (53 atoms): 1 to 19 s each on one shared H100.", "search for a cluster's structures on the learned potential PET-MAD-S v1.6.0 (53 atoms): 395 s on 8 vCPUs (AMD EPYC).", "search for a cluster's structures on the learned potential PET-OMat-S v1.0.0 (53 atoms): 226 s on 8 vCPUs (AMD EPYC).", "r²SCAN+rVV10 points of a first look at a cluster, in the DFT code, 11 runs (53 atoms): 78 to 492 s each on 8 vCPUs (AMD EPYC, AMD EPYC 9755, Intel Xeon).", "r²SCAN+rVV10 points of a first look at a cluster (first steps chosen on PET-MAD-S v1.6.0, corrected to them), in the DFT code, 6 runs (53 atoms): 101 to 202 s each on 8 vCPUs (AMD EPYC, AMD EPYC 9755, Intel Xeon).", "r²SCAN+rVV10 points of a first look at a cluster (first steps chosen on PET-OMat-S v1.0.0, corrected to them), in the DFT code, 6 runs (53 atoms): 110 to 207 s each on 8 vCPUs (AMD EPYC).", "r²SCAN+rVV10 points that relax a cluster, in the DFT code, 3 runs (53 atoms): 106 to 176 s each on 8 vCPUs (AMD EPYC 9755).", "r²SCAN+rVV10 points that relax a cluster (first steps chosen on PET-MAD-S v1.6.0, corrected to them), in the DFT code (53 atoms): 101 s on 8 vCPUs (AMD EPYC 9755).", "r²SCAN+rVV10 points that relax a cluster (first steps chosen on PET-OMat-S v1.0.0, corrected to them), in the DFT code, 2 runs (53 atoms): 63 to 108 s each on 8 vCPUs (AMD EPYC 9755).", "r²SCAN+rVV10 points that relax a cluster, with the search for lower states, in the DFT code, 2 runs (53 atoms): 440 to 1,053 s each on 16 vCPUs (AMD EPYC, Intel Xeon).", "r²SCAN+rVV10 points that relax a cluster, with the search for lower states (first steps chosen on PET-OMat-S v1.0.0, corrected to them), in the DFT code (53 atoms): 786 s on 16 vCPUs (Intel Xeon).", "PBEsol points that relax a cluster, with the search for lower states, in the DFT code, 2 runs (53 atoms): 181 to 646 s each on 16 vCPUs (AMD EPYC, Intel Xeon).", "rev-vdW-DF2 points that relax a cluster, with the search for lower states, in the DFT code, 2 runs (53 atoms): 256 to 356 s each on 16 vCPUs (AMD EPYC, Intel Xeon).", "HSE06+D3(BJ) single point of a cluster on its slab, with the search for lower states, in the DFT code, 2 runs (53 atoms): 147 to 292 s each on one H100.", "r²SCAN+rVV10 single points of a cluster lifted off its slab, with the search for lower states, in the DFT code, 2 runs (6 atoms): 460 to 2,181 s each on 8 vCPUs (AMD EPYC, Intel Xeon)."]}